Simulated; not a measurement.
{"material": "Fm-3m ThP(100) on P6₃/mmc InGaO₃(11-20)", "family": "metals on semiconductors and insulators", "design": {"substrate": "InGaO3", "film": "ThP", "fit": 1}, "method": "One abrupt interface between two stoichiometric slabs in vacuum, at 0 K, with the film strained to the substrate. Indices are on the axes of each space group's standard setting. Each crystal was relaxed beforehand in r²SCAN+rVV10 in VASP. The learned potential PET-MAD ranked its faces and endings, and with D3 chose the arrangement, and but for magnetic metals and some other magnets set the film's thinning and inner displacements and each slab's far face, which DFT holds as they are. r²SCAN+rVV10 in our DFT code (PAW, 480 eV, dipole correction) relaxed up to 6 Å on each side of the interface, and the same atoms of each slab alone, for up to three pairs of endings. The values are those of the pair with the highest work of separation less the cost of its two cuts, which is the potential's less what the bare slabs gain in DFT. Band edges are those of the unstrained bulk crystals in HSE06, plus any spin–orbit shift from r²SCAN in VASP, lined up by the atoms' potentials in each slab's middle, and followed to the interface along any field there.", "check_against_measurements": {"summary": "The barriers were compared with published measurements on 249 pairs, whatever face was measured and with a pair's two barriers related by its measured gap, and were 0.45 eV off for electrons and 0.53 for holes (root mean square), with the largest misses on wide gaps. Their differences between two substrates under one metal beat predicting none, though for electrons only narrowly without the gaps of over 5 eV, but those between two metals on one substrate didn't: they were 0.44 eV off against 0.38, though 70% of those measured at 0.2 eV or more had the right sign. The works were compared with those of 62 pairs, mostly from liquid drops on ceramics or glass and then raised by 28% (the median by which the solid metals' calculated surface energies exceed their liquids' measured surface tensions), and were 0.76 J/m² too high on average, most of all on nitrides, SiC and diamond, and their differences were worse than predicting none (1.04 against 0.54 J/m²). The dipole is unchecked. Where two metals' barriers were calculated to differ by 0.65 eV or more, the measured difference was typically a third of that, so a ranking of metals is the calculation's, and may not hold in real contacts. The 25 electron barriers that were calculated at 0.6 eV or less, with 1.5 eV or more for holes, were 0.5 eV too low on average. About a fifth of the library was added after this comparison: most of its magnets, ordered alloys and semimetals, every crystal of over 24 atoms, and those with Pr, Nd or a noble gas. Eleven electron barriers with those metals, seven of them Cr's, were then 0.77 eV off, or 0.43 without Cr on BN, which was 2.2 eV too low. Three more were stopped unfinished.", "properties": {"electron barrier": {"bar": "missed, with an error in a change of substrate of 0.63 eV, against a bar of 0.40 and 1.31 for predicting no change", "least_change_taken_as_resolved": "0.65 eV"}, "hole barrier": {"bar": "missed, with an error in a change of substrate of 0.80 eV, against a bar of 0.40 and 1.71 for predicting no change", "least_change_taken_as_resolved": "0.8 eV"}}, "failed": {"a barrier's change between two metals on one substrate": "an error of 0.44 eV, against a bar of 0.40 and 0.38 for predicting no change", "work of separation": "an error in a change of 1.04 J/m², against a bar of 0.45 and 0.54 for predicting no change"}}, "known_limit": "Against measurements of liquid metals on crystals with a gap, this method's works of separation did worse than predicting no change. They are those of ideal, clean faces, and can be many times the measured ones, above all on diamond, SiC and nitrides.", "warnings": ["Nothing tests how far the two crystals would react in time, or whether this interface could be grown. Other faces, endings or oxygen contents can give very different values."], "caution": "Some of these results are doubtful; see the notes after them.", "substrate": {"formula": "InGaO3", "space_group": "P6_3/mmc", "lattice_lengths_A": [3.322, 3.322, 12.027], "face": "(11-20)", "cells_in_the_ending": 1, "outer_planes_before_relaxing": "In₂Ga₂O₆, In₂Ga₂O₆ at 1.7 Å", "on_the_relaxed_bare_face": "each element's outermost atom lies at a depth of 0.0 Å for O, 0.2 Å for In and 0.3 Å for Ga", "hse06_gap_eV": 3.3, "r2scan_rvv10_gap_without_spin_orbit_coupling_eV": 2.19, "spin_orbit_coupling_included": true, "bare_ionisation_energy_eV": 7.21, "bare_electron_affinity_eV": 3.91}, "film": {"formula": "ThP", "space_group": "Fm-3m", "lattice_lengths_A": [5.854, 5.854, 5.854], "face": "(100)", "cells_in_the_ending": 1, "outer_planes_before_relaxing": "ThP, ThP at 2.9 Å", "on_the_relaxed_bare_face": "each element's outermost atom lies at a depth of 0.0 Å for P and 0.2 Å for Th", "note": "The lattice lengths are the unstrained crystal's, and the bare levels the strained film's.", "bare_work_function_eV": 2.86}, "fit": "4 cells of ThP(100) on 1 of InGaO₃(11-20), with [001] along [1-100], in 69.2 Å² and 142 atoms; the film is strained by +2.7% and −1.7% in the plane and +0.1% along its normal", "values": {"electron_barrier_eV": -0.42, "hole_barrier_eV": 3.71, "work_of_separation_J_per_m2": 2.5, "shortest_distance_across_A": 2.34, "interface_dipole_eV": -0.64}, "standard_errors": {"electron_barrier_eV": 0.42, "hole_barrier_eV": 0.42, "interface_dipole_eV": 0.42}, "definitions": {"electron_barrier_eV": "The substrate's conduction edge less the Fermi level.", "hole_barrier_eV": "The Fermi level less the substrate's valence edge.", "work_of_separation_J_per_m2": "The energy to part the interface into two relaxed slabs, with the film still strained.", "shortest_distance_across_A": "The shortest distance between an atom of the substrate and one of the film.", "interface_dipole_eV": "How far joining raises the film's levels against the substrate's, from where a common vacuum level puts them.", "standard_errors": "Rough allowances for tied endings, a field in a slab, charge in r²SCAN's bands or a semimetal's gap on the k-mesh. They aren't statistical, and leave out the method's own error."}, "search": ["the learned potential PET-MAD, with D3's dispersion, relaxed 32 placings, and has a work of separation of 2.48 J/m² for this one", "InGaO₃ ends, before relaxing and in one cell of its face, in In₂Ga₂O₆, In₂Ga₂O₆ at 1.7 Å", "ThP ends, before relaxing and in one cell of its face, in ThP, ThP at 2.9 Å"], "other_endings": [], "bonding": "shortest distance across 2.34 Å (Th–O, the film's atom first); contacts within 1.17 times their covalent radii and 0.7 Å of both atoms' shortest: Th–O 8.7 per nm² at 2.34–2.41 Å, P–Ga 2.9 per nm² at 2.43 Å, P–In 2.9 per nm² at 2.51 Å", "structure": {"cell_A": [[5.753, 0.0, 0.0], [0.0, 12.027, 0.0], [0.0, 0.0, 40.96]], "symbols": "In In Ga Ga O O O O O O In In Ga Ga O O O O O O In In Ga Ga O O O O O O In In Ga Ga O O O O O O In In Ga Ga O O O O O O In In Ga Ga O O O O O O In In Ga Ga O O O O O O In In Ga Ga O O O O O O In In Ga Ga O O O O O O In In Ga Ga O O O O O O In In Ga Ga O O O O O O Th P Th P Th P Th P Th P Th P Th P Th P Th P Th P Th P Th P Th P Th P Th P Th P", "substrate_atoms": 110, "positions_from_the_learned_potential_A": [[5.73, 11.67, 6.79], [0.03, 5.65, 6.79], [4.19, 2.96, 6.87], [1.57, 8.97, 6.87], [0.24, 3.33, 6.7], [5.51, 9.35, 6.69], [4.14, 1.07, 6.64], [1.91, 10.85, 6.59], [1.61, 7.08, 6.64], [3.85, 4.84, 6.59], [2.87, 0.06, 8.21], [2.88, 6.08, 8.21], [1.09, 2.98, 8.33], [4.67, 9.0, 8.32], [2.98, 2.9, 8.34], [2.77, 8.91, 8.34], [0.97, 1.01, 8.23], [4.65, 10.97, 8.5], [4.79, 7.02, 8.23], [1.11, 4.96, 8.5], [5.74, 0.05, 10.0], [0.01, 6.07, 10.0], [3.88, 3.02, 10.02], [1.87, 9.03, 10.02], [0.05, 2.94, 9.96], [5.7, 8.95, 9.96], [3.82, 1.06, 10.01], [1.88, 10.99, 9.95], [1.93, 7.07, 10.01], [3.88, 4.97, 9.95], [2.88, 0.0, 11.64], [2.88, 6.01, 11.64], [0.96, 3.01, 11.64], [4.79, 9.02, 11.64], [2.88, 3.01, 11.64], [2.88, 9.02, 11.64], [0.96, 1.05, 11.64], [4.79, 10.98, 11.64], [4.79, 7.07, 11.64], [0.96, 4.96, 11.64], [5.75, 0.0, 13.3], [5.75, 6.01, 13.3], [3.84, 3.01, 13.3], [1.92, 9.02, 13.3], [5.75, 3.01, 13.3], [5.75, 9.02, 13.3], [3.84, 1.05, 13.3], [1.92, 10.98, 13.3], [1.92, 7.07, 13.3], [3.84, 4.96, 13.3], [2.88, 0.0, 14.96], [2.88, 6.01, 14.96], [0.96, 3.01, 14.96], [4.79, 9.02, 14.96], [2.88, 3.01, 14.96], [2.88, 9.02, 14.96], [0.96, 1.05, 14.96], [4.79, 10.98, 14.96], [4.79, 7.07, 14.96], [0.96, 4.96, 14.96], [5.75, 0.0, 16.62], [5.75, 6.01, 16.62], [3.84, 3.01, 16.62], [1.92, 9.02, 16.62], [5.75, 3.01, 16.62], [5.75, 9.02, 16.62], [3.84, 1.05, 16.62], [1.92, 10.98, 16.62], [1.92, 7.07, 16.62], [3.84, 4.96, 16.62], [2.88, 0.0, 18.28], [2.88, 6.01, 18.28], [0.96, 3.01, 18.28], [4.79, 9.02, 18.28], [2.88, 3.01, 18.28], [2.88, 9.02, 18.28], [0.96, 1.05, 18.28], [4.79, 10.98, 18.28], [4.79, 7.07, 18.28], [0.96, 4.96, 18.28], [5.75, 0.0, 19.89], [5.75, 6.01, 19.89], [3.83, 3.01, 19.92], [1.92, 9.02, 19.91], [5.74, 3.01, 19.96], [0.01, 9.02, 19.96], [3.84, 1.05, 19.98], [1.91, 10.98, 19.98], [1.91, 7.06, 19.98], [3.84, 4.97, 19.98], [2.87, 0.0, 21.58], [2.87, 6.01, 21.58], [0.92, 3.01, 21.62], [4.83, 9.02, 21.61], [2.84, 3.01, 21.6], [2.91, 9.02, 21.6], [0.94, 1.06, 21.62], [4.81, 10.97, 21.62], [4.81, 7.07, 21.62], [0.93, 4.96, 21.62], [5.75, 12.03, 23.18], [5.75, 6.02, 23.18], [3.75, 3.01, 23.23], [2.0, 9.02, 23.23], [5.69, 3.01, 23.32], [0.06, 9.02, 23.32], [3.77, 1.01, 23.29], [1.99, 11.02, 23.29], [1.98, 7.02, 23.29], [3.76, 5.0, 23.29], [2.88, 3.0, 34.16], [0.01, 3.0, 34.37], [0.0, 3.01, 31.38], [2.88, 3.01, 31.39], [2.92, 3.01, 28.53], [0.03, 3.01, 28.46], [0.09, 3.0, 25.61], [2.94, 3.01, 25.51], [2.88, 9.02, 34.16], [0.01, 9.02, 34.37], [0.0, 9.02, 31.38], [2.88, 9.02, 31.39], [2.84, 9.02, 28.53], [5.72, 9.02, 28.46], [5.67, 9.01, 25.62], [2.82, 9.02, 25.51], [0.0, 6.01, 34.16], [2.88, 6.01, 34.37], [2.88, 6.02, 31.38], [0.0, 6.01, 31.39], [0.0, 6.02, 28.58], [2.88, 6.01, 28.35], [2.88, 6.01, 25.29], [0.0, 6.01, 25.67], [0.0, 12.02, 34.16], [2.88, 12.02, 34.37], [2.88, 0.0, 31.38], [0.0, 0.0, 31.39], [5.75, 0.0, 28.57], [2.87, 0.0, 28.35], [2.88, 12.03, 25.28], [0.0, 12.02, 25.67]], "relaxed_positions_A": [[5.73, 11.67, 6.79], [0.03, 5.65, 6.79], [4.19, 2.96, 6.87], [1.57, 8.97, 6.87], [0.24, 3.33, 6.7], [5.51, 9.35, 6.69], [4.14, 1.07, 6.64], [1.91, 10.85, 6.59], [1.61, 7.08, 6.64], [3.85, 4.84, 6.59], [2.87, 0.06, 8.21], [2.88, 6.08, 8.21], [1.09, 2.98, 8.33], [4.67, 9.0, 8.32], [2.98, 2.9, 8.34], [2.77, 8.91, 8.34], [0.97, 1.01, 8.23], [4.65, 10.97, 8.5], [4.79, 7.02, 8.23], [1.11, 4.96, 8.5], [5.74, 0.05, 10.0], [0.01, 6.07, 10.0], [3.88, 3.02, 10.02], [1.87, 9.03, 10.02], [0.05, 2.94, 9.96], [5.7, 8.95, 9.96], [3.82, 1.06, 10.01], [1.88, 10.99, 9.95], [1.93, 7.07, 10.01], [3.88, 4.97, 9.95], [2.88, 0.0, 11.64], [2.88, 6.01, 11.64], [0.96, 3.01, 11.64], [4.79, 9.02, 11.64], [2.88, 3.01, 11.64], [2.88, 9.02, 11.64], [0.96, 1.05, 11.64], [4.79, 10.98, 11.64], [4.79, 7.07, 11.64], [0.96, 4.96, 11.64], [5.75, 0.0, 13.3], [5.75, 6.01, 13.3], [3.84, 3.01, 13.3], [1.92, 9.02, 13.3], [5.75, 3.01, 13.3], [5.75, 9.02, 13.3], [3.84, 1.05, 13.3], [1.92, 10.98, 13.3], [1.92, 7.07, 13.3], [3.84, 4.96, 13.3], [2.88, 0.0, 14.96], [2.88, 6.01, 14.96], [0.96, 3.01, 14.96], [4.79, 9.02, 14.96], [2.88, 3.01, 14.96], [2.88, 9.02, 14.96], [0.96, 1.05, 14.96], [4.79, 10.98, 14.96], [4.79, 7.07, 14.96], [0.96, 4.96, 14.96], [5.75, 0.0, 16.62], [5.75, 6.01, 16.62], [3.84, 3.01, 16.62], [1.92, 9.02, 16.62], [5.75, 3.01, 16.62], [5.75, 9.02, 16.62], [3.84, 1.05, 16.62], [1.92, 10.98, 16.62], [1.92, 7.07, 16.62], [3.84, 4.96, 16.62], [2.88, 0.0, 18.28], [2.88, 6.01, 18.28], [0.96, 3.01, 18.28], [4.79, 9.02, 18.28], [2.88, 3.01, 18.28], [2.88, 9.02, 18.28], [0.96, 1.05, 18.28], [4.79, 10.98, 18.28], [4.79, 7.07, 18.28], [0.96, 4.96, 18.28], [5.75, 0.0, 19.91], [5.75, 6.01, 19.91], [3.83, 3.01, 19.93], [1.92, 9.02, 19.93], [5.75, 3.01, 19.95], [0.01, 9.02, 19.95], [3.84, 1.05, 19.96], [1.91, 10.98, 19.96], [1.91, 7.06, 19.96], [3.84, 4.96, 19.96], [2.88, 0.0, 21.58], [2.88, 6.01, 21.58], [0.92, 3.01, 21.63], [4.84, 9.02, 21.63], [2.84, 3.01, 21.59], [2.91, 9.02, 21.59], [0.94, 1.06, 21.62], [4.81, 10.97, 21.62], [4.81, 7.07, 21.62], [0.94, 4.96, 21.62], [5.75, 12.03, 23.19], [5.75, 6.01, 23.19], [3.74, 3.01, 23.25], [2.02, 9.02, 23.25], [5.68, 3.01, 23.3], [0.07, 9.02, 23.3], [3.75, 1.01, 23.29], [2.0, 11.02, 23.29], [2.0, 7.03, 23.29], [3.75, 5.0, 23.29], [2.88, 3.0, 34.17], [0.0, 3.0, 34.38], [0.0, 3.01, 31.39], [2.88, 3.0, 31.4], [2.9, 3.01, 28.53], [0.03, 3.01, 28.5], [0.08, 3.01, 25.63], [2.92, 3.01, 25.54], [2.88, 9.01, 34.17], [0.0, 9.01, 34.38], [0.0, 9.02, 31.39], [2.88, 9.02, 31.4], [2.85, 9.02, 28.52], [5.73, 9.02, 28.5], [5.67, 9.02, 25.63], [2.83, 9.02, 25.54], [0.0, 6.01, 34.17], [2.88, 6.01, 34.38], [2.88, 6.01, 31.39], [-0.0, 6.01, 31.4], [-0.0, 6.01, 28.58], [2.88, 6.01, 28.36], [2.88, 6.01, 25.3], [0.0, 6.01, 25.7], [0.0, 12.02, 34.17], [2.88, 12.02, 34.38], [2.88, -0.0, 31.39], [-0.0, -0.0, 31.4], [5.75, -0.0, 28.58], [2.88, 0.0, 28.36], [2.88, 12.03, 25.3], [0.0, 12.03, 25.7]], "largest_force_eV_per_A": 0.021}, "notes_on_the_results": {"warnings": ["The Fermi level has reached r²SCAN's own conduction band, whose carriers hold it back, so the barriers are less sure. The edges are read just behind the relaxed atoms.", "A negative barrier's size isn't reliable, since the edges were corrected after the charge had settled, and the k-mesh misses the band's extremum. It means that there is little or no barrier, and that the other is about the gap."]}, "run_times": ["structure search with the learned potential PET-MAD and D3 (142 atoms): 318 s on 16 vCPUs (Intel Xeon).", "r²SCAN+rVV10 potentials and edges of a bulk crystal in our DFT code (10 atoms): 6 s on 16 vCPUs (AMD EPYC).", "HSE06 band edges of a bulk crystal in our DFT code (10 atoms): 8 s on 16 vCPUs (AMD EPYC).", "r²SCAN+rVV10 relaxation of a slab in our DFT code, 3 runs (32 to 142 atoms): 25 to 295 s each on 16 vCPUs (AMD EPYC).", "r²SCAN+rVV10 single point of a slab in our DFT code, 3 runs (32 to 142 atoms): 22 to 323 s each on 16 vCPUs (AMD EPYC, Intel Xeon)."]}